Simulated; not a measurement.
{"series": "O at the grain boundaries of Ru (hcp)", "what_changes": "the boundary", "about": "These values are gathered from the members' own records, and the series may have further members that aren't given here. A pair of members is compared in the methods that have both. The methods disagree on it if two put it in opposite orders, each by more than any stated margin, and it's otherwise too close to tell if one is within that margin. Signs are counted likewise. A percentage is null where the mean size is within the margin. Agreement between methods doesn't show that they're right.", "quantities": [{"quantity": "segregation energy, in eV: the guest's lowest form at the boundary less its lowest in the bulk, so negative where it's bound", "methods_and_checks": ["r²SCAN relaxations, from a learned potential's search, with the other methods as single points on those structures, scaled to their own lattices. They're at 0 K, with one guest in a small periodic cell. In our tests on 14 cases in metals, twice the area moved the lowest segregation energy by 0.04 eV on average (6% of the mean size, and at most 0.20 eV), and the change in the work of separation by 0.05 eV on average (5% of the mean size, and at most 0.39 eV). Harder searches on other potentials found a form over 0.05 eV lower, in the bulk or at the boundary, in none of 40 random cases, and on the faces in 1 of 40. This sort missed its lab check, of segregation energies in metals. Differences between guests' enthalpies in one metal were off by 0.43 eV, or 139% of their measured size. The median of three of our higher-energy boundaries stood for a polycrystal. Ours is the lowest site's energy at 0 K, while a measurement is made hot, and averages over many sites."], "members": [{"member": "Σ13 (31-40)[0001] symmetric tilt boundary", "r²SCAN": -1.84, "PBEsol": -1.99, "RPBE": -1.72}, {"member": "(10-11)[1-210] symmetric tilt boundary", "r²SCAN": -0.85, "PBEsol": -0.88, "RPBE": -0.77}, {"member": "(11-22)[1-100] symmetric tilt boundary", "r²SCAN": -0.67, "PBEsol": -0.7, "RPBE": -0.59}, {"member": "(10-13)[1-210] symmetric tilt boundary", "r²SCAN": -1.08, "PBEsol": -1.16, "RPBE": -0.97}, {"member": "(10-12)[1-210] symmetric tilt boundary", "r²SCAN": -1.27, "PBEsol": -1.31, "RPBE": -1.19}, {"member": "(11-21)[1-100] symmetric tilt boundary", "r²SCAN": -0.6, "PBEsol": -0.64, "RPBE": -0.56}, {"member": "(20-21)[1-210] symmetric tilt boundary", "r²SCAN": -1.19, "PBEsol": -1.3, "RPBE": -1.06}, {"member": "Σ7 (0001) twist boundary", "r²SCAN": -1.23, "PBEsol": -1.31, "RPBE": -1.15}, {"member": "Σ7 (21-30)[0001] symmetric tilt boundary", "r²SCAN": -2.05, "PBEsol": -2.14, "RPBE": -1.88}, {"member": "(11-23)[1-100] symmetric tilt boundary", "r²SCAN": -1.72, "PBEsol": -1.86, "RPBE": -1.6}, {"member": "(21-31) twin boundary", "r²SCAN": -2.07, "PBEsol": -2.21, "RPBE": -1.95}, {"member": "(11-24)[1-100] symmetric tilt boundary", "r²SCAN": -1.96, "PBEsol": -2.09, "RPBE": -1.83}], "agreement": {"margin": 0.05, "all methods": {"on_each_member's_sign": {"agree": 12, "disagree": 0}, "on_each_pair's_order": {"agree": 60, "disagree": 0, "too_close_to_tell": 6}}, "PBEsol against r²SCAN": {"on_each_member's_sign": {"agree": 12, "disagree": 0}, "on_each_pair's_order": {"agree": 61, "disagree": 0, "too_close_to_tell": 5}, "mean_difference": -0.0883, "mean_absolute_difference_as_percent_of_the_mean_size": 6.4, "mean_absolute_difference_in_changes_between_members_as_percent_of_their_mean_size": 8.5}, "RPBE against r²SCAN": {"on_each_member's_sign": {"agree": 12, "disagree": 0}, "on_each_pair's_order": {"agree": 61, "disagree": 0, "too_close_to_tell": 5}, "mean_difference": 0.105, "mean_absolute_difference_as_percent_of_the_mean_size": 7.6, "mean_absolute_difference_in_changes_between_members_as_percent_of_their_mean_size": 6.1}}}, {"quantity": "change in the ideal work of separation, in eV for each guest, when the boundary is parted into two free faces, with the guest in its lowest form on or just under either face", "methods_and_checks": ["r²SCAN relaxations, from a learned potential's search, with the other methods as single points on those structures, scaled to their own lattices. They're at 0 K, with one guest in a small periodic cell. In our tests on 14 cases in metals, twice the area moved the lowest segregation energy by 0.04 eV on average (6% of the mean size, and at most 0.20 eV), and the change in the work of separation by 0.05 eV on average (5% of the mean size, and at most 0.39 eV). Harder searches on other potentials found a form over 0.05 eV lower, in the bulk or at the boundary, in none of 40 random cases, and on the faces in 1 of 40. This sort passed its lab check, of the sign of a guest's effect on cohesion in metals. Most of those measurements are loose, and the size of the change is unchecked."], "members": [{"member": "Σ13 (31-40)[0001] symmetric tilt boundary", "note": "In r²SCAN and RPBE, on the faces, the cell without the guest is magnetic, which may be an artefact.", "r²SCAN": -2.25, "PBEsol": -2.38, "RPBE": -2.4}, {"member": "(10-11)[1-210] symmetric tilt boundary", "r²SCAN": -3.39, "PBEsol": -3.58, "RPBE": -3.47}, {"member": "(11-22)[1-100] symmetric tilt boundary", "note": "In r²SCAN, on the faces, the cell without the guest is magnetic, which may be an artefact.", "r²SCAN": -3.61, "PBEsol": -3.77, "RPBE": -3.76}, {"member": "(10-13)[1-210] symmetric tilt boundary", "note": "In r²SCAN, on the faces, the cell without the guest is magnetic, which may be an artefact.", "r²SCAN": -3.25, "PBEsol": -3.36, "RPBE": -3.43}, {"member": "(10-12)[1-210] symmetric tilt boundary", "r²SCAN": -3.23, "PBEsol": -3.35, "RPBE": -3.36}, {"member": "(11-21)[1-100] symmetric tilt boundary", "note": "In r²SCAN, on the faces, the cell without the guest is magnetic, which may be an artefact.", "r²SCAN": -3.68, "PBEsol": -3.88, "RPBE": -3.84}, {"member": "(20-21)[1-210] symmetric tilt boundary", "note": "In r²SCAN, on the faces, the cell without the guest is magnetic, which may be an artefact.", "r²SCAN": -2.98, "PBEsol": -3.08, "RPBE": -3.11}, {"member": "Σ7 (0001) twist boundary", "r²SCAN": -3.05, "PBEsol": -3.12, "RPBE": -3.08}, {"member": "Σ7 (21-30)[0001] symmetric tilt boundary", "note": "In r²SCAN, PBEsol and RPBE, on the faces, the cell without the guest is magnetic, which may be an artefact.", "r²SCAN": -2.0, "PBEsol": -2.19, "RPBE": -2.21}, {"member": "(11-23)[1-100] symmetric tilt boundary", "note": "In r²SCAN, on the faces, the cell without the guest is magnetic, which may be an artefact.", "r²SCAN": -2.55, "PBEsol": -2.61, "RPBE": -2.63}, {"member": "(21-31) twin boundary", "note": "In r²SCAN, on the faces, the cell without the guest is magnetic, which may be an artefact.", "r²SCAN": -2.35, "PBEsol": -2.48, "RPBE": -2.51}, {"member": "(11-24)[1-100] symmetric tilt boundary", "note": "In r²SCAN, on the faces, the cell without the guest is magnetic, which may be an artefact.", "r²SCAN": -2.17, "PBEsol": -2.29, "RPBE": -2.33}], "agreement": {"margin": 0.05, "all methods": {"on_each_member's_sign": {"agree": 12, "disagree": 0}, "on_each_pair's_order": {"agree": 63, "disagree": 0, "too_close_to_tell": 3}}, "PBEsol against r²SCAN": {"on_each_member's_sign": {"agree": 12, "disagree": 0}, "on_each_pair's_order": {"agree": 64, "disagree": 0, "too_close_to_tell": 2}, "mean_difference": -0.132, "mean_absolute_difference_as_percent_of_the_mean_size": 4.6, "mean_absolute_difference_in_changes_between_members_as_percent_of_their_mean_size": 7.7}, "RPBE against r²SCAN": {"on_each_member's_sign": {"agree": 12, "disagree": 0}, "on_each_pair's_order": {"agree": 63, "disagree": 0, "too_close_to_tell": 3}, "mean_difference": -0.135, "mean_absolute_difference_as_percent_of_the_mean_size": 4.7, "mean_absolute_difference_in_changes_between_members_as_percent_of_their_mean_size": 8.0}}}]}